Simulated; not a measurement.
{"formula": "Sr(PF6)F", "space_group": "P-1", "property": "Bader charges", "method": {"name": "r²SCAN, with Bader's analysis of the density", "program": "our DFT code", "known_error": "In our tests on over 100 crystals, our DFT code's and VASP's mean charges of an element differed by 0.01 e in the median, and by about 0.3 e at most, in perchlorates, where our DFT code's match a calculation with all the electrons."}, "notes": ["A Bader charge is not an oxidation state: in a salt it's usually smaller, and in an alloy it also counts how the atoms share the space.", "Our own script averages the atoms' charges, and gives any maximum of the density on a bond between two like atoms of a non-metal or metalloid to those atoms.", "The remaining notes are on the crystal's structure and ground state.", "The gap of a halide in r²SCAN is typically 25 to 35% too narrow, by our tests."], "caution": "The crystal's structure or ground state is in some doubt; see the notes after the results.", "structure": {"cell": {"a": 4.607, "b": 7.026, "c": 7.57, "alpha": 104.43, "beta": 85.76, "gamma": 98.12}, "sites": [["Sr", "2i", 0.2377, 0.3163, 0.3312], ["P", "2i", 0.3371, 0.1857, 0.8135], ["F", "2i", 0.1187, -0.0138, 0.8257], ["F", "2i", 0.2, 0.1795, 0.6202], ["F", "2i", 0.0979, 0.319, 0.9214], ["F", "2i", 0.2556, 0.6031, 0.5882], ["F", "2i", 0.441, 0.619, 0.2031], ["F", "2i", 0.5268, 0.8084, 0.9934], ["F", "2i", 0.4216, -0.0483, 0.2928]], "relaxed_in": "r²SCAN", "starting_structure": "a guess, made by putting other elements into another crystal's structure, and relaxing or resizing it with learned potentials"}, "values": {"mean_charges_e": {"Sr": 1.77, "P": 4.01, "F": -0.82}, "mean_basin_volumes_Å3": {"Sr": 17.0, "P": 2.1, "F": 14.0}}, "ground_state": {"method": "r²SCAN", "program": "our DFT code", "energy_above_hull_meV_per_atom": 0, "magnetic_order": "none"}, "notes_on_the_results": {"notes": ["The remaining notes are on the crystal's structure and ground state.", "The crystal's relaxation moved far from the starting structure."]}, "run_times": {"this_property": ["Our DFT code, r²SCAN single point with Bader charges (18 atoms, 180 k-points): 17 s on 16 vCPUs (AMD EPYC)."]}}